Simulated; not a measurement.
{"series": "Pairs of F on a site of O with a defect on a site of La in rhombohedral LaAlO3, at the charge 0", "what_changes": "the partner", "about": "These values are gathered from the members' own records, and the series may have further members that aren't given here. A pair of members is compared in the methods that have both. The methods disagree on it if two put it in opposite orders, each by more than any stated margin, and it's otherwise too close to tell if one is within that margin. Signs are counted likewise. A percentage is null where the mean size is within the margin. Agreement between methods doesn't show that they're right.", "quantities": [{"quantity": "the relaxation volume, in Å³", "methods_and_checks": ["Plane-wave PAW DFT, from supercells' stresses, with each method on its own lattice. Against measurements, and as a share of their mean size, HSE06 missed the volumes of 12 dopants in Si, Ge, GaAs and diamond by 20% on average, the pressure shifts of 16 levels in Si, Ge, GaAs and InP by 19%, and the traceless dipoles of 6 defects in Si and diamond by 26%, with every clear sign right. Most of those levels' shifts are largely the band's own. No other host was checked, and so no oxide or nitride."], "members": [{"member": "Ca on a site of La", "note": "This volume probably depends on the supercell.", "HSE06": -1.5, "DD-r²SCAN": -1.9, "r²SCAN": -1.9, "HSEsol": -1.6}, {"member": "Sr on a site of La", "note": "This volume probably depends on the supercell.", "HSE06": 0.8, "DD-r²SCAN": 0.4, "r²SCAN": 0.4, "HSEsol": 0.5}, {"member": "a vacancy of La", "HSE06": 0.1, "DD-r²SCAN": 0.5, "HSEsol": 0.0}], "agreement": {"margin": 0.7, "all methods": {"on_each_member's_sign": {"agree": 1, "disagree": 0, "too_close_to_tell": 2}, "on_each_pair's_order": {"agree": 2, "disagree": 0, "too_close_to_tell": 1}}, "DD-r²SCAN against HSE06": {"on_each_member's_sign": {"agree": 1, "disagree": 0, "too_close_to_tell": 2}, "on_each_pair's_order": {"agree": 2, "disagree": 0, "too_close_to_tell": 1}, "mean_difference": -0.133, "mean_absolute_difference_as_percent_of_the_mean_size": 50.0, "mean_absolute_difference_in_changes_between_members_as_percent_of_their_mean_size": 34.8}, "HSEsol against HSE06": {"on_each_member's_sign": {"agree": 1, "disagree": 0, "too_close_to_tell": 2}, "on_each_pair's_order": {"agree": 2, "disagree": 0, "too_close_to_tell": 1}, "mean_difference": -0.167, "mean_absolute_difference_as_percent_of_the_mean_size": 20.8, "mean_absolute_difference_in_changes_between_members_as_percent_of_their_mean_size": 8.7}, "r²SCAN against HSE06": {"on_each_member's_sign": {"agree": 1, "disagree": 0, "too_close_to_tell": 1}, "on_each_pair's_order": {"agree": 1, "disagree": 0}, "mean_difference": -0.4, "mean_absolute_difference_as_percent_of_the_mean_size": 34.8, "mean_absolute_difference_in_changes_between_members_as_percent_of_their_mean_size": 0.0}}}]}